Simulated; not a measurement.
{"material": "Fm-3m ScS(100) on I-42d MgGeAs₂(001)", "family": "metals on semiconductors and insulators", "design": {"substrate": "MgGeAs2", "film": "ScS", "fit": 1}, "method": "One abrupt interface between two stoichiometric slabs in vacuum, at 0 K, with the film strained to the substrate. Indices are on the axes of each space group's standard setting. Each crystal was relaxed beforehand in r²SCAN+rVV10 in VASP. The learned potential PET-MAD ranked its faces and endings, and with D3 chose the arrangement, and but for magnetic metals and some other magnets set the film's thinning and inner displacements and each slab's far face, which DFT holds as they are. r²SCAN+rVV10 in our DFT code (PAW, 480 eV, dipole correction) relaxed up to 6 Å on each side of the interface, and the same atoms of each slab alone, for up to three pairs of endings. The values are those of the pair with the highest work of separation less the cost of its two cuts, which is the potential's less what the bare slabs gain in DFT. Band edges are those of the unstrained bulk crystals in HSE06, plus any spin–orbit shift from r²SCAN in VASP, lined up by the atoms' potentials in each slab's middle, and followed to the interface along any field there.", "check_against_measurements": {"summary": "The barriers were compared with published measurements on 249 pairs, whatever face was measured and with a pair's two barriers related by its measured gap, and were 0.45 eV off for electrons and 0.53 for holes (root mean square), with the largest misses on wide gaps. Their differences between two substrates under one metal beat predicting none, though for electrons only narrowly without the gaps of over 5 eV, but those between two metals on one substrate didn't: they were 0.44 eV off against 0.38, though 70% of those measured at 0.2 eV or more had the right sign. The works were compared with those of 62 pairs, mostly from liquid drops on ceramics or glass and then raised by 28% (the median by which the solid metals' calculated surface energies exceed their liquids' measured surface tensions), and were 0.76 J/m² too high on average, most of all on nitrides, SiC and diamond, and their differences were worse than predicting none (1.04 against 0.54 J/m²). The dipole is unchecked. Where two metals' barriers were calculated to differ by 0.65 eV or more, the measured difference was typically a third of that, so a ranking of metals is the calculation's, and may not hold in real contacts. The 25 electron barriers that were calculated at 0.6 eV or less, with 1.5 eV or more for holes, were 0.5 eV too low on average. About a fifth of the library was added after this comparison: most of its magnets, ordered alloys and semimetals, every crystal of over 24 atoms, and those with Pr, Nd or a noble gas. Eleven electron barriers with those metals, seven of them Cr's, were then 0.77 eV off, or 0.43 without Cr on BN, which was 2.2 eV too low. Three more were stopped unfinished.", "properties": {"electron barrier": {"bar": "missed, with an error in a change of substrate of 0.63 eV, against a bar of 0.40 and 1.31 for predicting no change", "least_change_taken_as_resolved": "0.65 eV"}, "hole barrier": {"bar": "missed, with an error in a change of substrate of 0.80 eV, against a bar of 0.40 and 1.71 for predicting no change", "least_change_taken_as_resolved": "0.8 eV"}}, "failed": {"a barrier's change between two metals on one substrate": "an error of 0.44 eV, against a bar of 0.40 and 0.38 for predicting no change", "work of separation": "an error in a change of 1.04 J/m², against a bar of 0.45 and 0.54 for predicting no change"}}, "warnings": ["Nothing tests how far the two crystals would react in time, or whether this interface could be grown. Other faces, endings or oxygen contents can give very different values."], "caution": "Some of these results are doubtful; see the notes after them.", "substrate": {"formula": "MgGeAs2", "space_group": "I-42d", "lattice_lengths_A": [5.944, 5.944, 11.071], "face": "(001)", "cells_in_the_ending": 1, "outer_planes_before_relaxing": "As, MgGe at 1.4 Å, As₂ at 2.8 Å (the cut goes through a plane of As₂, and leaves it partly filled, with As)", "on_the_relaxed_bare_face": "each element's outermost atom lies at a depth of 0.0 Å for As, 0.7 Å for Mg and 1.6 Å for Ge", "hse06_gap_eV": 1.51, "r2scan_rvv10_gap_without_spin_orbit_coupling_eV": 1.25, "spin_orbit_coupling_included": true, "bare_ionisation_energy_eV": 5.27, "bare_electron_affinity_eV": 3.75}, "film": {"formula": "ScS", "space_group": "Fm-3m", "lattice_lengths_A": [5.205, 5.205, 5.205], "face": "(100)", "cells_in_the_ending": 1, "outer_planes_before_relaxing": "ScS, ScS at 2.6 Å", "on_the_relaxed_bare_face": "each element's outermost atom lies at a depth of 0.0 Å for S and 0.3 Å for Sc", "note": "The lattice lengths are the unstrained crystal's, and the bare levels the strained film's.", "bare_work_function_eV": 2.68}, "fit": "5 cells of ScS(100) on 2 of MgGeAs₂(001), with [031] along [110], in 70.7 Å² and 114 atoms; the film is strained by +2.1% and +2.1% in the plane and −0.4% along its normal", "values": {"electron_barrier_eV": 1.23, "hole_barrier_eV": 0.28, "work_of_separation_J_per_m2": 1.04, "shortest_distance_across_A": 2.63, "interface_dipole_eV": -2.3}, "standard_errors": {}, "definitions": {"electron_barrier_eV": "The substrate's conduction edge less the Fermi level.", "hole_barrier_eV": "The Fermi level less the substrate's valence edge.", "work_of_separation_J_per_m2": "The energy to part the interface into two relaxed slabs, with the film still strained.", "shortest_distance_across_A": "The shortest distance between an atom of the substrate and one of the film.", "interface_dipole_eV": "How far joining raises the film's levels against the substrate's, from where a common vacuum level puts them."}, "search": ["the learned potential PET-MAD, with D3's dispersion, relaxed 32 placings, and has a work of separation of 1.10 J/m² for this one", "MgGeAs₂ ends, before relaxing and in one cell of its face, in As, MgGe at 1.4 Å, As₂ at 2.8 Å (the cut goes through a plane of As₂, and leaves it partly filled, with As)", "ScS ends, before relaxing and in one cell of its face, in ScS, ScS at 2.6 Å"], "other_endings": [], "bonding": "shortest distance across 2.63 Å (Sc–As, the film's atom first); contacts within 1.17 times their covalent radii and 0.7 Å of both atoms' shortest: Sc–As 5.7 per nm² at 2.63–3.03 Å, Sc–Ge 1.4 per nm² at 2.95 Å, Sc–Mg 1.4 per nm² at 3.62 Å", "structure": {"cell_A": [[5.944, 5.944, 0.0], [-5.944, 5.944, 0.0], [0.0, 0.0, 48.0]], "symbols": "As Mg Ge As As Mg Ge As As Mg Ge As As Mg Ge As As Mg Ge As As Mg Ge As As Mg Ge As As Mg Ge As As Mg Ge As As Mg Ge As As Mg Ge As As Mg Ge As As Mg Ge As As Mg Ge As As Mg Ge As As Mg Ge As Sc S Sc S Sc S Sc S Sc S Sc S Sc S Sc S Sc S Sc S Sc S Sc S Sc S Sc S Sc S Sc S Sc S Sc S Sc S Sc S Sc S Sc S Sc S Sc S Sc S", "substrate_atoms": 64, "positions_from_the_learned_potential_A": [[3.68, 4.07, 6.75], [-0.21, 3.31, 8.1], [-2.63, 5.51, 8.46], [1.44, 4.6, 9.64], [-1.4, 7.3, 9.54], [-2.97, 8.87, 10.97], [0.0, 0.03, 11.05], [1.34, 1.49, 12.4], [-1.34, 10.4, 12.4], [-2.97, 5.94, 13.79], [0.0, 2.97, 13.79], [-1.49, 7.58, 15.17], [1.49, 4.31, 15.17], [0.0, 0.0, 16.55], [2.97, 2.97, 16.55], [4.31, 4.46, 17.94], [-4.31, 7.43, 17.94], [0.0, 2.97, 19.32], [-2.97, 5.94, 19.32], [1.49, 4.61, 20.7], [-1.49, 7.28, 20.7], [2.97, 2.97, 22.09], [0.0, 0.0, 22.09], [1.34, 1.48, 23.45], [-1.33, 10.42, 23.49], [-2.95, 5.98, 24.86], [-0.06, 2.92, 24.81], [-1.64, 7.89, 26.1], [1.16, 4.26, 26.41], [-5.47, 6.22, 27.16], [2.94, 3.2, 27.79], [-3.33, 6.78, 28.5], [-2.26, 4.07, 6.75], [-0.21, 9.25, 8.1], [3.32, 5.51, 8.46], [-4.51, 4.6, 9.64], [4.55, 7.3, 9.54], [2.98, 8.87, 10.97], [0.0, 5.97, 11.05], [1.34, 7.43, 12.4], [-1.34, 4.46, 12.4], [2.97, 5.94, 13.79], [0.0, 8.92, 13.79], [-1.49, 1.63, 15.17], [1.49, 10.26, 15.17], [0.0, 5.94, 16.55], [-2.97, 2.97, 16.55], [-1.63, 4.46, 17.94], [1.63, 7.43, 17.94], [0.0, 8.92, 19.32], [2.97, 5.94, 19.32], [-4.46, 4.61, 20.7], [4.46, 7.28, 20.7], [-2.97, 2.97, 22.09], [0.0, 5.94, 22.09], [1.39, 7.37, 23.47], [-1.36, 4.47, 23.46], [2.82, 5.78, 25.0], [0.09, 8.94, 24.79], [-1.53, 1.54, 26.19], [1.65, 10.13, 26.23], [-0.41, 6.13, 27.5], [-2.67, 3.03, 27.75], [1.87, 7.04, 28.43], [-0.81, 3.75, 40.97], [-3.18, 4.94, 41.25], [-3.18, 4.94, 38.59], [-0.81, 3.75, 38.51], [-0.8, 3.75, 35.98], [-3.18, 4.94, 35.98], [-3.18, 4.92, 33.45], [-0.83, 3.73, 33.42], [-0.89, 3.7, 30.9], [-3.18, 4.82, 30.93], [-2.0, 7.31, 40.97], [1.57, 2.56, 41.25], [1.57, 2.56, 38.59], [-2.0, 7.31, 38.51], [-1.99, 7.31, 35.98], [1.57, 2.56, 35.98], [1.56, 2.6, 33.43], [-2.01, 7.33, 33.37], [-2.11, 7.37, 30.75], [1.54, 2.78, 30.9], [1.57, 8.5, 40.97], [-0.81, 9.69, 41.25], [-0.81, 9.69, 38.59], [1.57, 8.5, 38.51], [1.57, 8.5, 35.98], [-0.8, 9.69, 35.98], [-0.79, 9.72, 33.37], [1.56, 8.46, 33.34], [1.62, 8.4, 30.65], [-0.75, 9.73, 30.73], [-5.56, 6.13, 40.97], [3.95, 7.31, 41.25], [3.95, 7.32, 38.59], [-5.56, 6.13, 38.51], [-5.56, 6.13, 35.98], [3.95, 7.31, 35.98], [4.0, 7.28, 33.42], [-5.52, 6.13, 33.36], [-5.33, 6.24, 30.77], [4.1, 7.25, 30.85], [2.76, 4.94, 40.97], [0.38, 6.13, 41.25], [0.38, 6.13, 38.59], [2.76, 4.94, 38.51], [2.76, 4.94, 35.98], [0.39, 6.13, 35.98], [0.36, 6.09, 33.42], [2.77, 4.95, 33.34], [2.79, 5.07, 30.06], [0.23, 6.05, 30.85]], "relaxed_positions_A": [[3.68, 4.07, 6.75], [-0.21, 3.31, 8.1], [-2.63, 5.51, 8.46], [1.44, 4.6, 9.64], [-1.4, 7.3, 9.54], [-2.97, 8.87, 10.97], [0.0, 0.03, 11.05], [1.34, 1.49, 12.4], [-1.34, 10.4, 12.4], [-2.97, 5.94, 13.79], [0.0, 2.97, 13.79], [-1.49, 7.58, 15.17], [1.49, 4.31, 15.17], [0.0, 0.0, 16.55], [2.97, 2.97, 16.55], [4.31, 4.46, 17.94], [-4.31, 7.43, 17.94], [0.0, 2.97, 19.32], [-2.97, 5.94, 19.32], [1.49, 4.61, 20.7], [-1.49, 7.28, 20.7], [2.97, 2.97, 22.09], [0.0, 0.0, 22.09], [1.37, 1.47, 23.46], [-1.33, 10.41, 23.5], [-2.95, 5.95, 24.89], [-0.04, 2.9, 24.81], [-1.63, 7.86, 26.14], [1.18, 4.27, 26.39], [-5.53, 6.19, 27.23], [2.95, 3.22, 27.78], [-3.41, 6.81, 28.58], [-2.26, 4.07, 6.75], [-0.21, 9.25, 8.1], [3.32, 5.51, 8.46], [-4.51, 4.6, 9.64], [4.55, 7.3, 9.54], [2.98, 8.87, 10.97], [0.0, 5.97, 11.05], [1.34, 7.43, 12.4], [-1.34, 4.46, 12.4], [2.97, 5.94, 13.79], [0.0, 8.92, 13.79], [-1.49, 1.63, 15.17], [1.49, 10.26, 15.17], [0.0, 5.94, 16.55], [-2.97, 2.97, 16.55], [-1.63, 4.46, 17.94], [1.63, 7.43, 17.94], [0.0, 8.92, 19.32], [2.97, 5.94, 19.32], [-4.46, 4.61, 20.7], [4.46, 7.28, 20.7], [-2.97, 2.97, 22.09], [0.0, 5.94, 22.09], [1.38, 7.39, 23.48], [-1.36, 4.46, 23.47], [2.84, 5.8, 24.98], [0.09, 8.95, 24.82], [-1.52, 1.55, 26.19], [1.64, 10.13, 26.29], [-0.34, 6.12, 27.51], [-2.64, 3.05, 27.79], [1.94, 7.01, 28.46], [-0.82, 3.74, 41.03], [-3.19, 4.93, 41.31], [-3.19, 4.94, 38.65], [-0.82, 3.74, 38.58], [-0.81, 3.74, 36.04], [-3.19, 4.93, 36.04], [-3.2, 4.95, 33.46], [-0.83, 3.74, 33.49], [-0.89, 3.72, 30.96], [-3.19, 4.81, 30.95], [-2.0, 7.31, 41.03], [1.56, 2.56, 41.31], [1.56, 2.56, 38.65], [-2.0, 7.31, 38.58], [-2.0, 7.31, 36.04], [1.57, 2.56, 36.04], [1.55, 2.55, 33.44], [-2.0, 7.34, 33.43], [-2.13, 7.35, 30.81], [1.53, 2.8, 30.94], [1.56, 8.5, 41.03], [-0.82, 9.69, 41.31], [-0.81, 9.69, 38.65], [1.56, 8.5, 38.58], [1.57, 8.5, 36.04], [-0.81, 9.69, 36.04], [-0.79, 9.73, 33.38], [1.56, 8.47, 33.39], [1.61, 8.39, 30.67], [-0.76, 9.72, 30.76], [-5.57, 6.12, 41.03], [3.94, 7.31, 41.31], [3.94, 7.31, 38.65], [-5.57, 6.12, 38.58], [-5.57, 6.12, 36.04], [3.94, 7.31, 36.04], [4.0, 7.3, 33.44], [-5.55, 6.13, 33.43], [-5.33, 6.24, 30.85], [4.1, 7.26, 30.88], [2.75, 4.93, 41.03], [0.37, 6.12, 41.31], [0.38, 6.12, 38.65], [2.75, 4.93, 38.58], [2.75, 4.93, 36.04], [0.38, 6.12, 36.04], [0.33, 6.09, 33.44], [2.76, 4.95, 33.41], [2.8, 5.07, 30.07], [0.23, 6.07, 30.9]], "largest_force_eV_per_A": 0.026}, "notes_on_the_results": {"known_limit": "Against measurements of liquid metals on crystals with a gap, this method's works of separation did worse than predicting no change. They are those of ideal, clean faces, and can be many times the measured ones, above all on diamond, SiC and nitrides. Our DFT code often warns that a k-mesh, which is shifted off Γ, lacks the crystal's symmetry. For 107 bulk crystals with that warning, the HSE06 gaps were within 0.1 eV of VASP's. Its effect on the slabs is untested. ", "warnings": ["MgGeAs₂'s bare levels, and so the dipole, are those of its partly filled plane, and may be far from a real surface's. So may the line-up, where the crystals hardly bond.", "Alone, the slab of MgGeAs₂ has rearranged, moving an atom of Mg by 1.2 Å. Its bare levels are that slab's, and the work is measured against it."]}, "run_times": ["structure search with the learned potential PET-MAD and D3 (114 atoms): 121 s on 16 vCPUs (Intel Xeon).", "r²SCAN+rVV10 potentials and edges of a bulk crystal in our DFT code (8 atoms): 6 s on 16 vCPUs (AMD EPYC).", "HSE06 band edges of a bulk crystal in our DFT code (8 atoms): 21 s on 16 vCPUs (AMD EPYC).", "r²SCAN+rVV10 relaxation of a slab in our DFT code, 3 runs (50 to 114 atoms): 17 to 369 s each on 16 vCPUs (AMD EPYC, Intel Xeon).", "r²SCAN+rVV10 single point of a slab in our DFT code, 3 runs (50 to 114 atoms): 23 to 415 s each on 16 vCPUs (Intel Xeon)."]}